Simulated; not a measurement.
{"film": "amorphous In₂O₃ (in cells of 150 atoms)", "defect": "an oxygen vacancy", "series": "Oxygen vacancies in amorphous In₂O₃ (in cells of 150 atoms), from site to site", "method": "Plane-wave PAW DFT in our DFT code, at the one k-point (¼, ¼, ¼) and at the film's own fixed lattice. r²SCAN found the structures, with the middle of a smooth cutoff at 330 eV in the searches and then at 540 eV. HSE06, DD-PBE0 and HISS are single points at those structures, at 510 eV. DD-PBE0 has 1/ε∞ = 0.238 of exact exchange, by the film's calculated ε∞, and HISS is a double range-separated hybrid. An even number of electrons was relaxed without spin, and then tested for a lower magnetic state in r²SCAN, but in the hybrids only at saddles with a narrow gap. \"HSE06, relaxed\" is no single point, but has each structure converged again in HSE06. At each charge DFT relaxed starting structures about the site, and for a full shell that stayed there a learned potential proposed more. The lowest form at the site was taken, which needn't be the lowest in the cell. Where hops were searched, it then settled, step by step, into any lower minimum that it reaches with its electrons kept, either over less than 0.2 eV or, if that minimum is no hop away, by a way no higher than its lowest hop. Values are for the settled form unless they say otherwise. A vacancy lies at that O site of the perfect film which is left over when all O are matched to those by the least movement, so it can move while trapped electrons stay on some of the same metals. An ionised one often settles at another site, and its main level then includes that move. Annealing, which wasn't done, would let an ionised one find lower sites and the glass close up further about it, and so raise its levels. Where no other start held two electrons, some moved metals or an O by 1 to 3 Å to make room for them, and how fast such a form arises is unknown. A hop moves an O or H by over 1.5 Å to another site, or changes what an H is bonded to. It keeps any trapped electrons at every minimum and saddle on its way, and in r²SCAN has a barrier back of at least 0.15 eV. Its barrier is r²SCAN's highest saddle over the start, with no zero-point energy or correction for images. Where it has several, those within 0.1 eV of that one were tested too, and some lower ones, as where its prefactor is large. Its rate adds the waiting time over any of them that lengthens the wait by a quarter or more in some method. An untested one may still be the slowest. A rate is along that one way, and counts no time in any minimum but the start. A hop's end may fall further. A single hop may be undone, so these aren't the activation energies of diffusion. Climbing-image nudged elastic bands (NEBs) ran towards the likeliest neighbouring minima. A saddle was sought at each hump, and any that converged was relaxed down both sides, until saddles, or NEBs with no hump, joined the two ends, or a few rounds had run. The lowest hops found are given, with each sort of end in turn. Rates are from harmonic transition-state theory with quantum modes and no thermal expansion, times Skodje and Truhlar's tunnelling factor for a parabolic barrier. A prefactor is one saddle's rate divided by exp(−barrier/kT), so it includes the zero-point energy, which the barrier leaves out. Every method's rate has r²SCAN's prefactor, in which any other mode within 15 cm⁻¹ of zero counts as 15. The modes are the whole cell's, at the lower cutoff. Structures and charges are r²SCAN's. A metal counts as bonded to O and to H within 2.65 and 2.45 Å for In. A bond to O is broken or made if it passes that by 0.15 Å on both sides. Coordinates are in Å from the O, the vacant site, the H or the middle of two H.", "film's_making": "The film is modelled by 6 cubic and periodic cells of 150 atoms, with no surface and no hydrogen of their own. They're fully oxidised (In at +3), so no cation dopes them, and they have no carriers. A learned potential cooled each from a melt, at 30 K/ps from 1,900 to 700 K, at no pressure. 6 more of this film's cells were dropped for beginning to crystallise. r²SCAN relaxed the cells to zero pressure, though a cube keeps a shear stress, mostly of 1 to 2 GPa, and aged them: it put a vacancy (neutral, and +2) or a proton at each O, or a hydride beside each metal atom, relaxed, undid that and relaxed again, and kept forms that were over 0.04 eV lower with no O–O or metal–metal bond. A wider search can still find lower ones. A sputtered or ALD film isn't made so, and its structure may differ.", "known_errors": "A random sample of defects was repeated, across some tens of amorphous oxides of In or Sn with various other cations. At the same structures, 55 r²SCAN barriers differed in VASP by 0.04 eV (root mean square; 5% of their mean). Against the RPA at the same structures, 227 barriers differed by 14% of their mean in r²SCAN, 8% in HSE06, 7% in DD-PBE0 and 18% in HISS (root mean squares). On average r²SCAN's were 7% lower, and HISS's 7% higher. The following tests are of the same methods in amorphous In–Ga–Zn oxides, and not in this film. At 34 sites r²SCAN's search was repeated with twice the effort and another seed. Of their 50 lowest barriers, 37 stayed within 0.05 eV. The rest moved by a median of 24%, and three several-fold, mostly as the defect began in another form. At the full cutoff and with opposite finite differences, 12 hops' r²SCAN prefactors moved by 0.08 of a decade (root mean square; 20%), but the harmonic approximation itself wasn't tested. Converged again in cells eight times as large, in r²SCAN at the lower cutoff, 61 barriers moved by 0.10 eV (root mean square; 12% of their mean), and most where the defect rearranges the film widely. Nine more had saddles whose filled level lay over r²SCAN's conduction edge or within 0.3 eV of it, and at least four of those ionised. Even with their electrons kept at the defect, the nine fell by 25% on average (17% in HSE06 at those structures), and two by over 75%. ", "lab_check": "Nothing that this method gives for defects in this film has been checked against measurements. Against six measured amorphous oxides with Sn or Mg, HSE06's gaps were on average 31% too narrow, and HISS's and DD-PBE0's 12 and 15% off (root mean squares). What follows is of the same method in oxides of In, Ga and Zn alone. We found no measured barrier or rate that is known to be this defect's, so these values are unchecked. Models of films' anneals and transistors' drift that were built on like calculations have missed their tests against measurements.", "cell": {"atoms": "In60 O90", "side_Å": 12.55, "film's_density_g/cm³": 7.01}, "site": "cell 3, site 71 (In3), an O that was chosen at random, apart from its cell's others", "charges": [{"charge": "+2", "start": {"vacant_O_site_in_the_perfect_film": {"its_metals_(and_how_many_O_each_has)": "In at 2.10 Å (5 O), In at 2.12 Å (5 O), In at 2.17 Å (5 O)", "Bader_charge_e": -1.27, "electron's_potential_energy_over_the_mean_at_O_eV": 0.07}}, "search": "11 relaxations at neighbouring places, 16 NEBs and 18 saddles, after pooling with another search in this cell", "hops": [{"hop": "the vacancy moves", "saddles_on_the_way": 3, "film's_change": {"furthest_move": "O by 1.92 Å", "move_over_0.5_Å": "6 O and 1 In", "bonds_broken": "5 In–O", "bonds_made": "6 In–O"}, "saddle": {"its_unstable_mode_moves_most": "O", "moving_O's_metals": "In at 1.99 Å (5 O), In at 2.03 Å (6 O)", "atoms_within_3.5_Å_of_the_moving_O_xyz": "O 0.00 0.00 0.00; In -0.09 -1.37 1.44; In -0.04 0.81 -1.85; In 2.79 -0.25 -0.37; O 1.78 -0.42 -2.23; O 2.01 -1.78 1.19; O 0.79 0.18 2.85; O -2.06 1.48 -1.59; O -1.05 -2.87 0.14; In -3.21 0.31 -0.15; O 0.92 2.66 -1.66; O -0.78 -0.62 -3.20; In -1.56 -2.22 -2.13", "imaginary_wavenumber_cm⁻¹": 180}, "end": {"metals_about_the_emptied_site": "In3"}, "end_over_the_start_eV": {"r²SCAN": -0.82, "HSE06": -0.83, "DD-PBE0": -0.83, "HISS": -0.86, "HSE06, relaxed": -0.82}, "barrier_eV": {"r²SCAN": 0.43, "HSE06": 0.42, "DD-PBE0": 0.42, "HISS": 0.41, "HSE06, relaxed": 0.42}, "barrier's_range_across_methods": {"eV": 0.01, "percent_of_their_mean": 3}, "zero-point_change_eV": 0.0, "rates": {"100 °C": {"prefactor_THz": 8.0, "log10_of_the_rate_per_second": {"r²SCAN": 7.1, "HSE06": 7.3, "DD-PBE0": 7.2, "HISS": 7.3, "HSE06, relaxed": 7.2}, "range_in_decades": 0.2}, "250 °C": {"prefactor_THz": 8.2, "log10_of_the_rate_per_second": {"r²SCAN": 8.8, "HSE06": 8.9, "DD-PBE0": 8.9, "HISS": 8.9, "HSE06, relaxed": 8.9}, "range_in_decades": 0.1}, "400 °C": {"prefactor_THz": 8.3, "log10_of_the_rate_per_second": {"r²SCAN": 9.7, "HSE06": 9.8, "DD-PBE0": 9.8, "HISS": 9.8, "HSE06, relaxed": 9.8}, "range_in_decades": 0.1}}}, {"hop": "the vacancy moves", "saddles_on_the_way": 4, "film's_change": {"furthest_move": "O by 2.68 Å", "move_over_0.5_Å": "10 O and 2 In", "bonds_broken": "10 In–O", "bonds_made": "12 In–O"}, "saddle": {"its_unstable_mode_moves_most": "O", "moving_O's_metals": "In at 1.98 Å (4 O), In at 2.02 Å (5 O)", "atoms_within_3.5_Å_of_the_moving_O_xyz": "O 0.00 0.00 0.00; In 1.37 -1.23 0.72; In -1.82 0.55 0.69; O -2.00 0.40 -1.59; In -0.47 1.83 -2.18; O 1.17 0.63 -2.71; O 2.92 -0.59 -0.50; In -2.00 -1.78 -1.43; O 0.01 3.10 -0.28; O -0.10 -2.67 -1.62; O 1.30 -0.78 2.82; O -1.75 -0.04 2.71; O -2.97 -1.20 0.44; In 1.12 -1.52 -2.88", "imaginary_wavenumber_cm⁻¹": 104}, "end": {"metals_about_the_emptied_site": "In4"}, "end_over_the_start_eV": {"r²SCAN": -0.09, "HSE06": -0.06, "DD-PBE0": -0.06, "HISS": 0.02}, "barrier_eV": {"r²SCAN": 0.86, "HSE06": 0.92, "DD-PBE0": 0.91, "HISS": 1.08, "HSE06, relaxed": 0.92}, "barrier's_range_across_methods": {"eV": 0.22, "percent_of_their_mean": 23}, "zero-point_change_eV": -0.03, "rates": {"100 °C": {"prefactor_THz": 37.0, "log10_of_the_rate_per_second": {"r²SCAN": 2.0, "HSE06": 1.1, "DD-PBE0": 1.2, "HISS": -1.0, "HSE06, relaxed": 1.2}, "range_in_decades": 3.0}, "250 °C": {"prefactor_THz": 35.0, "log10_of_the_rate_per_second": {"r²SCAN": 5.3, "HSE06": 4.7, "DD-PBE0": 4.7, "HISS": 3.1, "HSE06, relaxed": 4.7}, "range_in_decades": 2.1}, "400 °C": {"prefactor_THz": 34.0, "log10_of_the_rate_per_second": {"r²SCAN": 7.1, "HSE06": 6.6, "DD-PBE0": 6.7, "HISS": 5.4, "HSE06, relaxed": 6.7}, "range_in_decades": 1.6}}, "notes": ["At the end, relaxing in HSE06 led to another structure, with a move of 0.7 Å, so that has no value."]}, {"hop": "the vacancy moves", "saddles_on_the_way": 3, "film's_change": {"furthest_move": "O by 2.70 Å", "move_over_0.5_Å": "8 O and 1 In", "bonds_broken": "8 In–O", "bonds_made": "9 In–O"}, "saddle": {"its_unstable_mode_moves_most": "O", "moving_O's_metals": "In at 2.07 Å (5 O), In at 2.09 Å (5 O)", "atoms_within_3.5_Å_of_the_moving_O_xyz": "O 0.00 0.00 0.00; In 1.25 1.58 -0.50; In -1.68 -0.78 -0.96; O -1.76 -1.88 0.95; O 1.23 -2.25 1.12; O -0.02 1.68 -2.27; In -0.35 -1.49 2.42; In -2.18 1.48 1.17; In 1.32 -2.47 -0.95; O -0.81 1.13 2.69; O -2.85 0.98 -0.80; O 3.28 0.81 -0.36; O 1.73 2.77 1.26", "imaginary_wavenumber_cm⁻¹": 133}, "end": {"metals_about_the_emptied_site": "In3"}, "end_over_the_start_eV": {"r²SCAN": 0.63, "HSE06": 0.53, "DD-PBE0": 0.54, "HISS": 0.48, "HSE06, relaxed": 0.55}, "barrier_eV": {"r²SCAN": 1.07, "HSE06": 1.09, "DD-PBE0": 1.08, "HISS": 1.18, "HSE06, relaxed": 1.09}, "barrier's_range_across_methods": {"eV": 0.11, "percent_of_their_mean": 10}, "zero-point_change_eV": -0.01, "rates": {"100 °C": {"prefactor_THz": 11.0, "log10_of_the_rate_per_second": {"r²SCAN": -1.4, "HSE06": -1.7, "DD-PBE0": -1.6, "HISS": -2.9, "HSE06, relaxed": -1.7}, "range_in_decades": 1.5}, "250 °C": {"prefactor_THz": 11.0, "log10_of_the_rate_per_second": {"r²SCAN": 2.7, "HSE06": 2.6, "DD-PBE0": 2.6, "HISS": 1.7, "HSE06, relaxed": 2.5}, "range_in_decades": 1.1}, "400 °C": {"prefactor_THz": 11.0, "log10_of_the_rate_per_second": {"r²SCAN": 5.0, "HSE06": 4.9, "DD-PBE0": 4.9, "HISS": 4.2, "HSE06, relaxed": 4.8}, "range_in_decades": 0.8}}}, {"hop": "the vacancy moves", "saddles_on_the_way": 4, "at_the_highest": "a rearrangement on the way", "film's_change": {"furthest_move": "O by 2.79 Å", "move_over_0.5_Å": "10 O and 1 In", "bonds_broken": "11 In–O", "bonds_made": "11 In–O"}, "saddle": {"its_unstable_mode_moves_most": "O", "moving_O's_metals": "In at 2.11 Å (6 O), In at 2.13 Å (6 O), In at 2.40 Å (6 O), In at 2.60 Å (6 O)", "atoms_within_3.5_Å_of_the_moving_O_xyz": "O 0.00 0.00 0.00; In 1.79 -0.91 -0.63; In -1.19 -0.02 -1.77; In -1.07 -1.91 0.98; In 0.08 2.59 -0.17; O -0.60 -0.53 2.55; O -0.21 1.82 -2.11; O 0.62 -1.14 -2.53; O 0.98 -2.52 1.00; O -2.37 -1.57 -0.71; O 1.41 2.29 1.45; In 0.32 1.29 2.90; O -1.97 2.58 0.13; O 3.29 -0.72 0.92", "imaginary_wavenumber_cm⁻¹": 72}, "end": {"metals_about_the_emptied_site": "In3"}, "end_over_the_start_eV": {"r²SCAN": 0.95, "HSE06": 0.99, "DD-PBE0": 0.99, "HISS": 1.08, "HSE06, relaxed": 0.99}, "barrier_eV": {"r²SCAN": 1.11, "HSE06": 1.17, "DD-PBE0": 1.16, "HISS": 1.29, "HSE06, relaxed": 1.17}, "barrier's_range_across_methods": {"eV": 0.18, "percent_of_their_mean": 15}, "zero-point_change_eV": -0.03, "other_saddles_that_slow_it": [{"over_r²SCAN's_highest_eV": {"r²SCAN": -0.03, "HSE06": -0.07, "DD-PBE0": -0.06, "HISS": -0.11}, "imaginary_wavenumber_cm⁻¹": 74, "zero-point_change_eV": -0.01, "prefactor_THz": {"100 °C": 9.0, "250 °C": 9.0, "400 °C": 8.9}}], "rates": {"100 °C": {"prefactor_THz": 120.0, "log10_of_the_rate_per_second": {"r²SCAN": -1.7, "HSE06": -2.2, "DD-PBE0": -2.1, "HISS": -3.5, "HSE06, relaxed": -2.1}, "range_in_decades": 1.8}, "250 °C": {"prefactor_THz": 120.0, "log10_of_the_rate_per_second": {"r²SCAN": 2.5, "HSE06": 2.2, "DD-PBE0": 2.2, "HISS": 1.3, "HSE06, relaxed": 2.2}, "range_in_decades": 1.2}, "400 °C": {"prefactor_THz": 110.0, "log10_of_the_rate_per_second": {"r²SCAN": 4.8, "HSE06": 4.6, "DD-PBE0": 4.6, "HISS": 3.9, "HSE06, relaxed": 4.6}, "range_in_decades": 0.9}}, "notes": ["Its rates count the other saddle given too, while the barrier and the prefactor beside them are those of r²SCAN's highest alone. A height over it is from single points at both saddles, as the search left them, with spin tested only at a narrow gap. Relaxed HSE06 takes HSE06's."]}]}, {"charge": "0", "start": {"vacant_O_site_in_the_perfect_film": {"its_metals_(and_how_many_O_each_has)": "In at 2.10 Å (5 O), In at 2.12 Å (5 O), In at 2.17 Å (5 O)", "Bader_charge_e": -1.27, "electron's_potential_energy_over_the_mean_at_O_eV": 0.07}, "trapped_electrons": {"of_the_highest_filled_level": "In with 4 O has 20% (and gains 0.55 e), In with 4 O has 10% (and gains 0.29 e)", "closest_of_those_metals": "In–In at 3.17 Å, against 3.50 in the perfect film"}}, "search": "12 relaxations at neighbouring places, 10 NEBs and 8 saddles", "ionising": "It can give electrons to the conduction band. In r²SCAN the lowest such way found has its top 0.00 eV over the start. That is only an upper bound, and has no rate, since the band lies well over its true edge at this k-point.", "hops": "None with a converged saddle and its electrons trapped all the way was found within about 3.5 eV, which doesn't show that there is none.", "notes": ["The search went on past any minimum in which its electrons stayed on the same two metals, or in the same lone pair of a Sn, Sb or Ge, and counted that as its own site."]}], "note_on_the_runs": "A run of rough relaxations has up to four, with the time of all and the steps of the longest.", "run_times": ["rough r²SCAN relaxations of a search, in our DFT code, 6 runs (149 atoms): 267 to 843 s each on 4 vCPUs (AMD EPYC, Intel Xeon).", "rough r²SCAN bands, with their saddles and descents, in our DFT code, 26 runs (149 atoms): 227 to 3,041 s each on 4 vCPUs (AMD EPYC, Intel Xeon).", "r²SCAN saddle search and single point, in our DFT code, 4 runs (149 atoms): 191 to 752 s each on 8 vCPUs (AMD EPYC, AMD EPYC 9755, Intel Xeon).", "a rough r²SCAN saddle and its descents, in our DFT code (149 atoms): 239 s on 4 vCPUs (Intel Xeon).", "single points in HSE06, DD-PBE0, HISS, with the search for lower states, in our DFT code, 2 runs (149 atoms): 33 to 37 s each on one H100.", "HSE06 saddle search and single point, in our DFT code (149 atoms): 24 s on one H100.", "r²SCAN relaxation and single point, in our DFT code, 5 runs (149 atoms): 185 to 481 s each on 8 vCPUs (AMD EPYC, AMD EPYC 9755, Intel Xeon).", "HSE06 relaxation and single point, in our DFT code (149 atoms): 18 s on one H100.", "the whole cell's rough r²SCAN force constants, by finite differences, in our DFT code, 6 runs (149 atoms): 129 to 171 s each on one H100.", "single points in HSE06, DD-PBE0, HISS, with the search for lower states, in our DFT code, 6 runs (149 atoms): 511 to 1,720 s each on 16 vCPUs (AMD EPYC, Intel Xeon).", "HSE06 saddle search and single point, in our DFT code, 3 runs (149 atoms): 618 to 1,235 s each on 16 vCPUs (AMD EPYC, Intel Xeon).", "HSE06 relaxation and single point, in our DFT code, 3 runs (149 atoms): 349 to 706 s each on 16 vCPUs (AMD EPYC, Intel Xeon).", "single points in r²SCAN, HSE06, DD-PBE0, HISS, with the search for lower states, in our DFT code, 2 runs (149 atoms): 40 to 52 s each on one H100."]}